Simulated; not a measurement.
{"formula": "RuNb3(PO4)6", "space_group": "R3", "property": "magnetic ground state among collinear orders", "method": {"name": "r²SCAN", "program": "dft", "known_error": "On insulators without a U in our tests, it told rightly whether a magnet has a net moment or is an antiferromagnet in 124 of 135, missed measured ordered moments by 0.4 μB on average, and gave an order to 9 of 22 that really have none. Its competing phases and elements may have used any of our builds. Put on one zero, their energies agreed within 0.13 meV per atom in nine of ten, but about one magnetic run in fifty ended in another state."}, "notes": ["The moments are spins alone, and a site's is that within a sphere whose radius is about 0.4 of its atom's shortest bond. That holds only a third to three quarters of a 4d or 5d ion's spin."], "caution": "Some of these results are doubtful; see the notes after them.", "values": {"magnetic_order": "ferromagnetic", "kind_of_order_is_decided_in_this_method": false, "net_moment_μB_per_formula_unit": 1.0, "magnetisation_T": 0.024, "site_moments_μB": {"Ru": 0.65}}, "structure": {"cell": {"a": 8.594, "c": 22.335}, "sites": [["Ru", "3a", 0, 0, 0.0022], ["Nb", "3a", 0, 0, 0.2174], ["Nb", "3a", 0, 0, 0.4993], ["Nb", "3a", 0, 0, 0.714], ["P", "9b", 0.005, 0.2806, 0.1055], ["P", "9b", 0.0049, 0.7183, 0.6084], ["O", "9b", 0.0055, 0.8185, 0.5511], ["O", "9b", 0.0045, 0.8158, 0.2666], ["O", "9b", 0.0574, 0.2156, 0.7606], ["O", "9b", 0.0716, 0.2184, 0.0538], ["O", "9b", 0.1461, 0.4788, 0.1172], ["O", "9b", 0.1585, 0.4737, 0.8302], ["O", "9b", 0.1799, 0.7188, 0.3278], ["O", "9b", 0.1862, 0.7374, 0.6161]], "relaxed_in": "r²SCAN", "starting_structure": "a guess, made by putting other elements into another crystal's structure, and relaxing or resizing it with learned potentials"}, "ground_state": {"method": "r²SCAN", "program": "dft", "energy_above_hull_meV_per_atom": 0}, "notes_on_the_results": {"notes": ["The magnetic order is undecided, since the lowest states are too close to rank with confidence. One of them has opposed spins and no net moment, and the values are for another. The spins lie 8.6 Å or more apart and hardly couple, so they would be paramagnetic at all but the lowest temperatures.", "This is the lowest state found from five collinear starts. With the full k-points, and relaxed only where that promised a gain, the best other state, in which the share of Ru–Ru pairs that are opposed is none at 8.59 Å and all at 8.95 Å, lies within 0.1 meV per Ru of it.", "Other spin states of Ru were relaxed from the one that is given, of a net 1 μB per Ru, with any net moment held. They kept its symmetry, so another distortion could lower them. The state of 3 μB lies 1224 meV per Ru higher. Holding a net 5 μB per Ru in place of 1 costs 2.0 eV with no atom moved, so that wasn't relaxed.", "Without a U, the gap in r²SCAN of a compound with moments on an open d shell can be several times too narrow.", "The ground state leaves out spin–orbit coupling, which is strong on Ru, and can change or remove the moments, and with them the order and any gap."]}}